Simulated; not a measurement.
{"series": "The ideal strength of rock-salt crystals in shear on (1 1 0) along [1 -1 0]", "what_changes": "the crystal", "about": "These values are gathered from the members' own records, and the series may have further members that aren't given here. A pair of members is compared in the methods that have both. The methods disagree on it if two put it in opposite orders, each by more than any stated margin, and it's otherwise too close to tell if one is within that margin. Signs are counted likewise. A percentage is null where the mean size is within the margin. Agreement between methods doesn't show that they're right.", "quantities": [{"quantity": "the peak stress, in GPa", "methods_and_checks": [{"for": ["rock-salt LiF", "rock-salt NaCl", "rock-salt MgO", "rock-salt CaO", "rock-salt ScN"], "about": "The ideal strength is the first peak of the true stress against the engineering strain, along a path that keeps the cell's periodicity and the symmetry that the load leaves. It is an upper bound for a crystal with no defects, and real ones usually fail far below it. Each functional followed its own path in VASP 6.6.1 (a patched build), but any value of HSE06's is an estimate from a single point. On the cases calculated so far, the main method missed its check against published measurements, most of them taken from abstracts or at second hand: a crystal's lowest limit in shear differed from the stress at an indenter's first pop-in by 38% (1.9 GPa) at the median of 22 crystals, and was the higher in 12, and the order was right in 83% of the pairs whose measurements differ by over 30%."}, {"for": ["rock-salt TiN", "rock-salt VC", "rock-salt VN", "rock-salt ZrC", "rock-salt ZrN", "rock-salt NbC", "rock-salt NbN", "rock-salt HfC", "rock-salt HfN", "rock-salt TaC", "rock-salt TaN"], "about": "The ideal strength is the first peak of the true stress against the engineering strain, along a path that keeps the cell's periodicity and the symmetry that the load leaves. It is an upper bound for a crystal with no defects, and real ones usually fail far below it. Each functional followed its own path in VASP 6.6.1 (a patched build). On the cases calculated so far, the main method missed its check against published measurements, most of them taken from abstracts or at second hand: a crystal's lowest limit in shear differed from the stress at an indenter's first pop-in by 38% (1.9 GPa) at the median of 22 crystals, and was the higher in 12, and the order was right in 83% of the pairs whose measurements differ by over 30%."}], "members": [{"member": "rock-salt LiF", "note": "In r²SCAN the path becomes unstable at about 11.7% strain and 4.97 GPa, which is 69% of its highest stress, by a soft phonon at Γ. Beyond that the crystal would leave this path. It may fail there, or turn into a less symmetric form that carries more, which wasn't followed.", "r2SCAN": 7.17, "PBEsol": 5.97, "RPBE": 3.02, "HSE06": 5.48}, {"member": "rock-salt NaCl", "note": "In r²SCAN the path becomes unstable at about 14.2% strain and 2.68 GPa, which is 87% of its highest stress, by a soft phonon at Γ. Beyond that the crystal would leave this path. It may fail there, or turn into a less symmetric form that carries more, which wasn't followed.", "r2SCAN": 3.06, "PBEsol": 2.68, "RPBE": 1.49, "HSE06": 2.46}, {"member": "rock-salt MgO", "note": "In r²SCAN the path becomes unstable at about 14.2% strain and 12.9 GPa, which is 81% of its highest stress, by a soft phonon at Γ. Beyond that the crystal would leave this path. It may fail there, or turn into a less symmetric form that carries more, which wasn't followed.", "r2SCAN": 16.0, "PBEsol": 15.0, "RPBE": 11.4, "HSE06": 15.2}, {"member": "rock-salt CaO", "note": "In r²SCAN the path becomes unstable at about 12.2% strain and 8.91 GPa, which is 72% of its highest stress, by a soft phonon at Γ. Beyond that the crystal would leave this path. It may fail there, or turn into a less symmetric form that carries more, which wasn't followed.", "r2SCAN": 12.3, "PBEsol": 11.9, "RPBE": 8.39, "HSE06": 11.4}, {"member": "rock-salt ScN", "note": "In r²SCAN the path becomes unstable at about 5.3% strain and 7.81 GPa, which is 34% of its highest stress, by a soft phonon at q = (0, 0, 1). Beyond that the crystal would leave this path. It may fail there, or turn into a less symmetric form that carries more, which wasn't followed.", "r2SCAN": 23.1, "PBEsol": 23.8, "RPBE": 18.4, "HSE06": 22.5}, {"member": "rock-salt TiN", "note": "In r²SCAN the path becomes unstable at about 12.4% strain and 25.6 GPa, which is 84% of its highest stress, by a soft phonon at q = (0.5, 0.5, 0). Beyond that the crystal would leave this path. It may fail there, or turn into a less symmetric form that carries more, which wasn't followed.", "r2SCAN": 30.6, "PBEsol": 32.1, "RPBE": 25.4}, {"member": "rock-salt VC", "note": "In r²SCAN the path becomes unstable at about 7.0% strain and 17.2 GPa, which is 48% of its highest stress, by a soft phonon at q = (0.5, 0, -0.5). Beyond that the crystal would leave this path. It may fail there, or turn into a less symmetric form that carries more, which wasn't followed.", "r2SCAN": 36.1, "PBEsol": 39.1, "RPBE": 32.3}, {"member": "rock-salt VN", "note": "In r²SCAN this structure is unstable, or nearly so, even with no load: its lowest phonon is 8.68i THz at q = (1, 0, 0), and its stiffness's least eigenvalue 149 GPa. So the values are those of a crystal that may distort only as far as its cell and symmetry allow. At the highest stress, r²SCAN has a state with moments of up to 1.19 μB that is 47.6 meV an atom lower. On the same structure its stress is about 24.5 GPa, against 29.7 without spin.", "r2SCAN": 29.7, "PBEsol": 30.9, "RPBE": 24.0}, {"member": "rock-salt ZrC", "note": "In r²SCAN the path becomes unstable at about 10.6% strain and 17.7 GPa, which is 60% of its highest stress, by a soft phonon at q = (0, 0, 1). Beyond that the crystal would leave this path. It may fail there, or turn into a less symmetric form that carries more, which wasn't followed.", "r2SCAN": 29.6, "PBEsol": 31.8, "RPBE": 26.6}, {"member": "rock-salt ZrN", "note": "In r²SCAN the path becomes unstable at about 12.0% strain and 22.5 GPa, which is 85% of its highest stress, by a soft phonon at q = (1, 0, 0). Beyond that the crystal would leave this path. It may fail there, or turn into a less symmetric form that carries more, which wasn't followed.", "r2SCAN": 26.3, "PBEsol": 27.9, "RPBE": 22.4}, {"member": "rock-salt NbC", "note": "In r²SCAN the path becomes unstable at about 9.3% strain and 23.0 GPa, which is 64% of its highest stress, by a soft phonon at q = (0.5, 0, -0.5). Beyond that the crystal would leave this path. It may fail there, or turn into a less symmetric form that carries more, which wasn't followed.", "r2SCAN": 36.0, "PBEsol": 38.9, "RPBE": 33.0}, {"member": "rock-salt NbN", "note": "In r²SCAN this structure is unstable, or nearly so, even with no load: its lowest phonon is 10.63i THz at q = (1, 0, 0), and its stiffness's least eigenvalue 65 GPa. So the values are those of a crystal that may distort only as far as its cell and symmetry allow.", "r2SCAN": 25.7, "PBEsol": 27.5, "RPBE": 21.8}, {"member": "rock-salt HfC", "note": "In r²SCAN the path becomes unstable at about 10.7% strain and 20.4 GPa, which is 62% of its highest stress, by a soft phonon at q = (0, 0, 1). Beyond that the crystal would leave this path. It may fail there, or turn into a less symmetric form that carries more, which wasn't followed.", "r2SCAN": 33.1, "PBEsol": 34.6, "RPBE": 28.9}, {"member": "rock-salt HfN", "note": "In r²SCAN the path becomes unstable at about 10.4% strain and 23.5 GPa, which is 86% of its highest stress, by a soft phonon at q = (1, 0, 0). Beyond that the crystal would leave this path. It may fail there, or turn into a less symmetric form that carries more, which wasn't followed.", "r2SCAN": 27.3, "PBEsol": 28.1, "RPBE": 22.2}, {"member": "rock-salt TaC", "note": "In r²SCAN the path becomes unstable at about 7.8% strain and 22.2 GPa, which is 58% of its highest stress, by a soft phonon at q = (0.5, 0.5, 0). Beyond that the crystal would leave this path. It may fail there, or turn into a less symmetric form that carries more, which wasn't followed.", "r2SCAN": 38.5, "PBEsol": 40.7, "RPBE": 34.8}, {"member": "rock-salt TaN", "note": "In r²SCAN this structure is unstable, or nearly so, even with no load: its lowest phonon is 9.84i THz at q = (1, 0, 0), and its stiffness's least eigenvalue 45 GPa. So the values are those of a crystal that may distort only as far as its cell and symmetry allow.", "r2SCAN": 23.0, "PBEsol": 24.5, "RPBE": 18.7}], "agreement": {"margin": 0.2, "all methods": {"on_each_member's_sign": {"agree": 16, "disagree": 0}, "on_each_pair's_order": {"agree": 115, "disagree": 1, "too_close_to_tell": 4}}, "PBEsol against r2SCAN": {"on_each_member's_sign": {"agree": 16, "disagree": 0}, "on_each_pair's_order": {"agree": 116, "disagree": 0, "too_close_to_tell": 4}, "mean_difference": 1.12, "mean_absolute_difference_as_percent_of_the_mean_size": 6.0, "mean_absolute_difference_in_changes_between_members_as_percent_of_their_mean_size": 12.5}, "RPBE against r2SCAN": {"on_each_member's_sign": {"agree": 16, "disagree": 0}, "on_each_pair's_order": {"agree": 115, "disagree": 1, "too_close_to_tell": 4}, "mean_difference": -4.05, "mean_absolute_difference_as_percent_of_the_mean_size": 16.3, "mean_absolute_difference_in_changes_between_members_as_percent_of_their_mean_size": 9.2}, "HSE06 against r2SCAN": {"on_each_member's_sign": {"agree": 5, "disagree": 0}, "on_each_pair's_order": {"agree": 10, "disagree": 0}, "mean_difference": -0.918, "mean_absolute_difference_as_percent_of_the_mean_size": 7.4, "mean_absolute_difference_in_changes_between_members_as_percent_of_their_mean_size": 5.1}}}, {"quantity": "the strain at the peak, in per cent", "methods_and_checks": [{"for": ["rock-salt LiF", "rock-salt NaCl", "rock-salt MgO", "rock-salt CaO", "rock-salt ScN"], "about": "The ideal strength is the first peak of the true stress against the engineering strain, along a path that keeps the cell's periodicity and the symmetry that the load leaves. It is an upper bound for a crystal with no defects, and real ones usually fail far below it. Each functional followed its own path in VASP 6.6.1 (a patched build), but any value of HSE06's is an estimate from a single point. On the cases calculated so far, the main method missed its check against published measurements, most of them taken from abstracts or at second hand: a crystal's lowest limit in shear differed from the stress at an indenter's first pop-in by 38% (1.9 GPa) at the median of 22 crystals, and was the higher in 12, and the order was right in 83% of the pairs whose measurements differ by over 30%."}, {"for": ["rock-salt TiN", "rock-salt VC", "rock-salt VN", "rock-salt ZrC", "rock-salt ZrN", "rock-salt NbC", "rock-salt NbN", "rock-salt HfC", "rock-salt HfN", "rock-salt TaC", "rock-salt TaN"], "about": "The ideal strength is the first peak of the true stress against the engineering strain, along a path that keeps the cell's periodicity and the symmetry that the load leaves. It is an upper bound for a crystal with no defects, and real ones usually fail far below it. Each functional followed its own path in VASP 6.6.1 (a patched build). On the cases calculated so far, the main method missed its check against published measurements, most of them taken from abstracts or at second hand: a crystal's lowest limit in shear differed from the stress at an indenter's first pop-in by 38% (1.9 GPa) at the median of 22 crystals, and was the higher in 12, and the order was right in 83% of the pairs whose measurements differ by over 30%."}], "members": [{"member": "rock-salt LiF", "note": "In r²SCAN the path becomes unstable at about 11.7% strain and 4.97 GPa, which is 69% of its highest stress, by a soft phonon at Γ. Beyond that the crystal would leave this path. It may fail there, or turn into a less symmetric form that carries more, which wasn't followed.", "r2SCAN": 28.0, "PBEsol": 24.5, "RPBE": 21.0}, {"member": "rock-salt NaCl", "note": "In r²SCAN the path becomes unstable at about 14.2% strain and 2.68 GPa, which is 87% of its highest stress, by a soft phonon at Γ. Beyond that the crystal would leave this path. It may fail there, or turn into a less symmetric form that carries more, which wasn't followed.", "r2SCAN": 21.0, "PBEsol": 21.0, "RPBE": 21.0}, {"member": "rock-salt MgO", "note": "In r²SCAN the path becomes unstable at about 14.2% strain and 12.9 GPa, which is 81% of its highest stress, by a soft phonon at Γ. Beyond that the crystal would leave this path. It may fail there, or turn into a less symmetric form that carries more, which wasn't followed.", "r2SCAN": 28.0, "PBEsol": 28.0, "RPBE": 24.5}, {"member": "rock-salt CaO", "note": "In r²SCAN the path becomes unstable at about 12.2% strain and 8.91 GPa, which is 72% of its highest stress, by a soft phonon at Γ. Beyond that the crystal would leave this path. It may fail there, or turn into a less symmetric form that carries more, which wasn't followed.", "r2SCAN": 24.5, "PBEsol": 24.5, "RPBE": 24.5}, {"member": "rock-salt ScN", "note": "In r²SCAN the path becomes unstable at about 5.3% strain and 7.81 GPa, which is 34% of its highest stress, by a soft phonon at q = (0, 0, 1). Beyond that the crystal would leave this path. It may fail there, or turn into a less symmetric form that carries more, which wasn't followed.", "r2SCAN": 28.0, "PBEsol": 28.0, "RPBE": 24.5}, {"member": "rock-salt TiN", "note": "In r²SCAN the path becomes unstable at about 12.4% strain and 25.6 GPa, which is 84% of its highest stress, by a soft phonon at q = (0.5, 0.5, 0). Beyond that the crystal would leave this path. It may fail there, or turn into a less symmetric form that carries more, which wasn't followed.", "r2SCAN": 21.0, "PBEsol": 21.0, "RPBE": 21.0}, {"member": "rock-salt VC", "note": "In r²SCAN the path becomes unstable at about 7.0% strain and 17.2 GPa, which is 48% of its highest stress, by a soft phonon at q = (0.5, 0, -0.5). Beyond that the crystal would leave this path. It may fail there, or turn into a less symmetric form that carries more, which wasn't followed.", "r2SCAN": 24.5, "PBEsol": 22.6, "RPBE": 22.5}, {"member": "rock-salt VN", "note": "In r²SCAN this structure is unstable, or nearly so, even with no load: its lowest phonon is 8.68i THz at q = (1, 0, 0), and its stiffness's least eigenvalue 149 GPa. So the values are those of a crystal that may distort only as far as its cell and symmetry allow. At the highest stress, r²SCAN has a state with moments of up to 1.19 μB that is 47.6 meV an atom lower. On the same structure its stress is about 24.5 GPa, against 29.7 without spin.", "r2SCAN": 21.0, "PBEsol": 21.0, "RPBE": 21.0}, {"member": "rock-salt ZrC", "note": "In r²SCAN the path becomes unstable at about 10.6% strain and 17.7 GPa, which is 60% of its highest stress, by a soft phonon at q = (0, 0, 1). Beyond that the crystal would leave this path. It may fail there, or turn into a less symmetric form that carries more, which wasn't followed.", "r2SCAN": 28.0, "PBEsol": 28.0, "RPBE": 28.0}, {"member": "rock-salt ZrN", "note": "In r²SCAN the path becomes unstable at about 12.0% strain and 22.5 GPa, which is 85% of its highest stress, by a soft phonon at q = (1, 0, 0). Beyond that the crystal would leave this path. It may fail there, or turn into a less symmetric form that carries more, which wasn't followed.", "r2SCAN": 18.8, "PBEsol": 17.5, "RPBE": 17.5}, {"member": "rock-salt NbC", "note": "In r²SCAN the path becomes unstable at about 9.3% strain and 23.0 GPa, which is 64% of its highest stress, by a soft phonon at q = (0.5, 0, -0.5). Beyond that the crystal would leave this path. It may fail there, or turn into a less symmetric form that carries more, which wasn't followed.", "r2SCAN": 21.0, "PBEsol": 21.0, "RPBE": 21.0}, {"member": "rock-salt NbN", "note": "In r²SCAN this structure is unstable, or nearly so, even with no load: its lowest phonon is 10.63i THz at q = (1, 0, 0), and its stiffness's least eigenvalue 65 GPa. So the values are those of a crystal that may distort only as far as its cell and symmetry allow.", "r2SCAN": 17.5, "PBEsol": 17.5, "RPBE": 17.5}, {"member": "rock-salt HfC", "note": "In r²SCAN the path becomes unstable at about 10.7% strain and 20.4 GPa, which is 62% of its highest stress, by a soft phonon at q = (0, 0, 1). Beyond that the crystal would leave this path. It may fail there, or turn into a less symmetric form that carries more, which wasn't followed.", "r2SCAN": 28.0, "PBEsol": 28.0, "RPBE": 28.0}, {"member": "rock-salt HfN", "note": "In r²SCAN the path becomes unstable at about 10.4% strain and 23.5 GPa, which is 86% of its highest stress, by a soft phonon at q = (1, 0, 0). Beyond that the crystal would leave this path. It may fail there, or turn into a less symmetric form that carries more, which wasn't followed.", "r2SCAN": 16.2, "PBEsol": 16.3, "RPBE": 15.6}, {"member": "rock-salt TaC", "note": "In r²SCAN the path becomes unstable at about 7.8% strain and 22.2 GPa, which is 58% of its highest stress, by a soft phonon at q = (0.5, 0.5, 0). Beyond that the crystal would leave this path. It may fail there, or turn into a less symmetric form that carries more, which wasn't followed.", "r2SCAN": 19.8, "PBEsol": 21.0, "RPBE": 19.4}, {"member": "rock-salt TaN", "note": "In r²SCAN this structure is unstable, or nearly so, even with no load: its lowest phonon is 9.84i THz at q = (1, 0, 0), and its stiffness's least eigenvalue 45 GPa. So the values are those of a crystal that may distort only as far as its cell and symmetry allow.", "r2SCAN": 13.0, "PBEsol": 16.0, "RPBE": 14.0}], "agreement": {"margin": 2.0, "all methods": {"on_each_member's_sign": {"agree": 16, "disagree": 0}, "on_each_pair's_order": {"agree": 75, "disagree": 1, "too_close_to_tell": 44}}, "PBEsol against r2SCAN": {"on_each_member's_sign": {"agree": 16, "disagree": 0}, "on_each_pair's_order": {"agree": 85, "disagree": 0, "too_close_to_tell": 35}, "mean_difference": -0.15, "mean_absolute_difference_as_percent_of_the_mean_size": 3.1, "mean_absolute_difference_in_changes_between_members_as_percent_of_their_mean_size": 23.1}, "RPBE against r2SCAN": {"on_each_member's_sign": {"agree": 16, "disagree": 0}, "on_each_pair's_order": {"agree": 78, "disagree": 1, "too_close_to_tell": 41}, "mean_difference": -1.08, "mean_absolute_difference_as_percent_of_the_mean_size": 5.4, "mean_absolute_difference_in_changes_between_members_as_percent_of_their_mean_size": 35.5}}}]}